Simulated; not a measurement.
{"formula": "FrKH2", "space_group": "R-3m", "property": "effective masses", "method": {"name": "r²SCAN+rVV10 without spin–orbit coupling or phonons, as the bare bands' conductivity masses, averaged over each edge's carriers at 300 K", "program": "The DFT code and BoltzTraP2 26.3.1", "known_error": "In our tests against HSE06 with spin–orbit coupling, r²SCAN's mean masses were 8% off for the electrons of 12 semiconductors and 13% off for the holes of nine, which were mostly too light."}, "notes": ["A carrier's mass is the harmonic mean over directions.", "The distance to the next band is the least at one k-point, among the states within 0.1 eV of the edge.", "Spin–orbit coupling on its heavy atoms can change the masses markedly.", "Coordinates of k are in the reciprocal axes of the conventional cell.", "The remaining notes are on the crystal's structure and ground state.", "Nearly all the compounds of Fr from which the hull is built are copies of like elements' compounds, so a missing competing phase is likelier than usual.", "The gap in r²SCAN+rVV10 is typically 20 to 30% too narrow, by our tests."], "caution": "Some of these results are doubtful; see the notes after them.", "structure": {"cell": {"a": 4.228, "c": 21.177}, "sites": [["Fr", "3a", 0, 0, 0], ["K", "3b", 0, 0, 0.5], ["H", "6c", 0, 0, 0.2388]], "relaxed_in": "r²SCAN+rVV10", "starting_structure": "a guess, made by putting other elements into another crystal's structure, with its cell estimated from like compounds, by learned potentials and a fit to DFT's volumes"}, "values": {"electron_mass_mₑ": 0.47, "electron_masses_by_direction_mₑ": {"in the ab plane": 0.41, "along c": 0.67}, "electron_density_of_states_mass_mₑ": 1.1, "effective_density_of_conduction_states_at_300_K_per_cm3": 2.9e+19, "conduction_bottom_at": "zone-boundary point k = (0, 0.5, 1)", "distance_to_the_next_conduction_band_eV": 1.72, "hole_mass_mₑ": 0.76, "hole_masses_by_direction_mₑ": {"in the ab plane": 1.2, "along c": 0.42}, "hole_density_of_states_mass_mₑ": 0.83, "effective_density_of_valence_states_at_300_K_per_cm3": 1.9e+19, "valence_top_at": "Γ", "distance_to_the_next_valence_band_eV": 1.98}, "ground_state": {"method": "r²SCAN+rVV10", "program": "dft", "energy_above_hull_meV_per_atom": 23, "magnetic_order": "none"}, "notes_on_the_results": {"notes": ["HSE06 puts the conduction bottom at Γ, so the electrons' masses may differ from these."]}, "run_times": {"this_property": ["r²SCAN+rVV10 single point with band energies, 6 runs (4 atoms, 108 k-points): from 10 s (bands at 58 k-points) to 24 s (bands at 320 k-points) on 4 vCPUs (Intel Xeon), summing to 95 s.", "BoltzTraP2, band interpolation and Boltzmann transport (4 atoms, 2 bands, 541 irreducible k-points): 27 s on 4 vCPUs (AMD EPYC).", "Together these used 8.1 vCPU-minutes."]}}